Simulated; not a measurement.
{"material": "amorphous Ge₁₉As₁₄Se₃₄.₈Te₃₂.₂", "family": "chalcogenide glasses", "design": {"Ge": 19, "As": 14, "Sb": 0, "Si": 0, "Ga": 0, "chalcogens": {"Se": 52, "Te": 48}}, "nominal_atomic_percent": {"Ge": 19, "As": 14, "Se": 34.84, "Te": 32.16}, "method": "One small cell of this glass, which a learned potential quenched from the melt. r²SCAN-D3 in the DFT code relaxed the atoms without spin, in a cell whose volume the potential had set, and HSE06 was run on the result. A gap lies between a cell's highest filled and lowest empty levels at Γ. The gap without tail states leaves about four orbitals per hundred atoms out of each band. The formation energy is from the elements' crystals, with no correction. The quench is many orders of magnitude faster than any real melt's, and the glass has no hydrogen or pores, so a deposited film may be denser or lighter. This composition may crystallise or unmix when it is really melted. In tests r²SCAN-D3 lowered the potential's resting cells by 20 to 75 meV/atom, so the potential's structures are approximate.", "check_against_measurements": "None of these values has been checked against measurements.", "atoms_in_the_cell": {"As": 10, "Ge": 15, "Se": 27, "Te": 25}, "shows_crystalline_order": false, "formation_energy_ev_per_atom": -0.047, "r2scan_gap_ev": 0.797, "r2scan_gap_without_tail_states_ev": 1.249, "hse06_gap_ev": 1.134, "hse06_gap_without_tail_states_ev": 1.656, "relaxation": {"converged": true, "steps": 15, "energy_change_ev": -2.498, "largest_force_left_ev_per_angstrom": 0.036}, "structure_from_the_learned_potential": {"cubic_cell_side_angstrom": 13.663, "positions_angstrom": {"As": [[8.863, 2.866, 5.582], [0.098, 7.876, 2.454], [8.463, 8.732, 3.798], [7.189, 10.832, 4.224], [7.89, 1.969, 10.311], [12.296, 6.534, 13.099], [8.901, 6.471, 5.961], [6.498, 12.529, 11.853], [8.688, 5.29, 8.132], [9.38, 5.511, 0.768]], "Ge": [[0.697, 2.518, 4.995], [3.746, 6.655, 11.583], [9.235, 9.662, 7.306], [7.44, 2.693, 3.54], [11.087, 12.141, 8.706], [1.296, 10.68, 3.715], [9.012, 3.278, 13.459], [0.574, 0.132, 2.214], [4.46, 4.919, 3.435], [3.989, 7.671, 0.827], [1.659, 3.687, 10.401], [3.682, 1.476, 3.292], [12.671, 4.417, 11.913], [0.116, 0.573, 8.56], [6.684, 10.036, 0.859]], "Se": [[1.044, 3.415, 12.668], [8.613, 13.609, 11.414], [6.976, 3.165, 12.241], [13.501, 2.332, 2.765], [10.205, 4.749, 4.887], [7.128, 3.876, 6.948], [7.379, 7.989, 1.855], [2.058, 6.981, 13.222], [13.37, 12.427, 3.959], [9.782, 10.328, 9.536], [5.571, 6.524, 13.131], [2.903, 13.417, 1.837], [1.081, 9.843, 1.501], [12.368, 13.333, 10.298], [3.668, 7.146, 3.114], [5.873, 0.972, 4.08], [6.784, 4.89, 2.937], [3.353, 3.431, 1.975], [7.625, 11.846, 2.077], [11.694, 5.128, 1.32], [3.745, 4.798, 10.099], [2.556, 1.105, 5.365], [1.341, 4.804, 5.349], [4.332, 10.06, 0.775], [2.11, 1.6, 9.359], [13.318, 13.252, 0.072], [10.721, 7.92, 6.635]], "Te": [[9.85, 6.67, 12.133], [9.434, 11.693, 5.501], [3.83, 4.563, 5.943], [3.245, 9.1, 6.431], [12.466, 1.84, 6.682], [5.519, 12.341, 9.411], [10.887, 2.53, 11.834], [13.455, 8.91, 10.658], [5.499, 1.383, 9.223], [10.922, 9.803, 0.295], [0.63, 8.487, 5.029], [7.549, 10.141, 12.102], [3.726, 11.073, 4.589], [9.073, 1.645, 1.802], [6.738, 8.849, 7.169], [2.025, 10.385, 11.261], [1.359, 12.082, 7.725], [0.869, 7.311, 8.702], [10.977, 12.551, 0.742], [12.692, 10.867, 7.063], [11.29, 8.985, 2.883], [4.078, 8.895, 10.204], [6.992, 7.008, 9.214], [9.293, 13.647, 7.565], [13.162, 4.89, 9.299]]}}, "structure_relaxed_by_dft": {"cubic_cell_side_angstrom": 13.663, "positions_angstrom": {"As": [[9.062, 2.833, 5.513], [13.395, 7.849, 2.624], [7.92, 9.421, 3.83], [6.702, 11.468, 4.008], [7.851, 1.999, 10.207], [12.476, 7.006, 12.723], [9.073, 6.492, 5.625], [6.243, 12.506, 11.573], [8.916, 5.521, 7.934], [9.487, 5.621, 0.761]], "Ge": [[0.778, 2.465, 5.311], [3.755, 6.376, 11.639], [9.348, 9.587, 6.903], [7.581, 2.908, 3.516], [11.19, 11.849, 8.769], [1.504, 10.468, 3.571], [8.865, 3.482, 13.314], [0.754, 0.061, 2.452], [4.542, 5.123, 3.6], [4.024, 7.614, 0.76], [1.419, 3.486, 10.642], [3.814, 1.65, 3.559], [12.467, 4.494, 12.748], [0.16, 0.246, 8.772], [6.411, 10.184, 0.601]], "Se": [[0.872, 3.337, 12.943], [8.404, 13.592, 11.271], [6.873, 3.329, 12.003], [13.583, 2.201, 3.067], [10.57, 4.628, 5.009], [7.42, 3.879, 6.941], [7.286, 8.349, 1.799], [2.16, 6.54, 13.377], [13.593, 12.216, 4.062], [9.728, 9.978, 9.236], [5.683, 6.493, 13.089], [3.134, 13.592, 2.054], [0.938, 9.493, 1.446], [12.243, 13.143, 10.45], [3.864, 7.328, 3.093], [5.999, 1.342, 4.407], [6.862, 5.123, 3.076], [3.404, 3.554, 2.249], [6.771, 12.224, 1.746], [11.665, 4.832, 1.342], [3.567, 4.462, 10.241], [2.744, 1.25, 5.645], [1.311, 4.853, 5.472], [4.036, 9.985, 0.515], [1.958, 1.281, 9.933], [0.107, 13.264, 0.215], [10.951, 7.965, 6.124]], "Te": [[9.904, 6.936, 12.153], [9.733, 11.775, 5.421], [3.76, 4.935, 6.088], [3.546, 9.454, 6.545], [12.523, 1.512, 6.855], [5.578, 12.334, 9.059], [10.812, 2.765, 11.747], [12.996, 8.621, 10.534], [5.436, 1.38, 9.197], [10.876, 10.09, 0.27], [0.949, 8.432, 5.07], [7.384, 10.18, 11.88], [3.879, 11.351, 4.614], [8.887, 1.759, 1.613], [6.931, 8.661, 6.517], [1.773, 9.808, 11.468], [1.646, 11.934, 7.918], [0.413, 6.919, 8.6], [11.299, 12.788, 0.519], [12.983, 10.607, 7.27], [11.035, 9.036, 2.818], [3.657, 8.523, 10.071], [7.192, 7.061, 9.094], [9.501, 13.443, 7.605], [13.119, 4.491, 9.184]]}}, "run_times": ["a learned potential's quench at 0.5 K/ps in LAMMPS, 4 melts to a run, 4 runs (399 to 401 atoms): 6,131 to 7,437 s each on 4 vCPUs (AMD EPYC).", "a learned potential's quench of 6 small cells in LAMMPS (81 atoms): 298 s on 4 vCPUs (AMD EPYC).", "r²SCAN-D3 relaxation, 6 runs (77 to 81 atoms): 130 to 451 s each on 16 vCPUs (AMD EPYC, Intel Xeon).", "r²SCAN-D3 single point, 6 runs (77 to 81 atoms): 10 to 27 s each on 16 vCPUs (AMD EPYC, Intel Xeon).", "HSE06 single point, 6 runs (77 to 81 atoms): 28 to 86 s each on 16 vCPUs (AMD EPYC, Intel Xeon)."]}